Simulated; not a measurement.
{"formula": "FrSiH3", "space_group": "Pnma", "property": "band gap", "method": {"name": "HSE06, without phonons or spin–orbit coupling, but for the values that name the coupling", "program": "dft", "known_error": "In our tests on 150 semiconductors to which it gave 1 to 4 eV, HSE06 missed the measured gap by 0.3 eV on average, and was up to about 1 eV too narrow in ionic ones."}, "notes": ["The change that spin–orbit coupling makes to the gap is from HSE06 made self-consistent with it.", "The remaining notes are on the crystal's structure and ground state.", "Nearly all the compounds of Fr from which the hull is built are copies of like elements' compounds, so a missing competing phase is likelier than usual."], "values": {"band_gap_eV": 2.89, "gap_type": "direct", "valence_top_at": "Γ", "conduction_bottom_at": "Γ", "least_direct_gap_eV": 2.89, "band_gap_with_spin_orbit_eV": 2.89, "least_direct_gap_with_spin_orbit_eV": 2.89}, "structure": {"cell": {"a": 9.749, "b": 6.081, "c": 7.534}, "sites": [["Fr", "4c", 0.1972, 0.25, 0.1621], ["Si", "4c", 0.04, 0.25, 0.6608], ["H", "4c", 0.3842, 0.25, 0.8096], ["H", "8d", 0.0653, 0.0663, 0.7977]], "relaxed_in": "r²SCAN", "starting_structure": "a guess, made by putting other elements into another crystal's structure, with its cell estimated from like compounds, by learned potentials and a fit to DFT's volumes"}, "ground_state": {"method": "r²SCAN", "program": "dft", "energy_above_hull_meV_per_atom": 19, "band_gap_eV": 2.46, "band_gap_with_spin_orbit_eV": 2.46, "magnetic_order": "none"}, "run_times": {"this_property": ["HSE06 single point with band energies (20 atoms, 24 k-points, bands at 1 k-point): 19 s on 32 vCPUs (Intel Xeon).", "HSE06 single point (20 atoms, 12 k-points): 20 s on 16 vCPUs (Intel Xeon).", "HSE06+SOC single point (20 atoms, 12 k-points): 5.6 min on 32 vCPUs (Intel Xeon).", "Together these used 3.3 vCPU-hours."]}}